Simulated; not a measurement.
{"property": "nucleation of a metal on a surface: a small cluster, flat against heaped", "metal": "Mg", "atoms": 4, "substrate": "4H-SiC(0001), with one H on each top Si atom", "series": ["Mg clusters on 4H-SiC(0001), with one H on each top Si atom, by the number of atoms", "Clusters of 4 atoms on 4H-SiC(0001), with one H on each top Si atom, by the metal", "Clusters of 4 Mg atoms, by the substrate"], "slab": "The slab was cut from the bulk crystal, with 4 bilayers and an H-capped back. The lowest bilayer and its H are held. Its cell has 120 atoms. It ends on a hexagonally stacked bilayer, which is one of this polytype's two sorts of terrace.", "method": "Plane-wave PAW DFT, with a dipole correction, a 2×2 k-mesh and 0.03 eV of Gaussian smearing, from which the energies are extrapolated to none. r²SCAN+rVV10 (cutoff 510 eV) chose the structures. PBEsol (510 eV) and rev-vdW-DF2 (510 eV) relaxed those again wherever they give a value, with no wider search. All are on r²SCAN+rVV10's lattice. HSE06+D3(BJ) (510 eV) gives single points on r²SCAN+rVV10's structures. In the DFT code each final energy had a search for lower electronic states with collinear spins, which doesn't try every magnetic order. There is no spin–orbit, zero-point or thermal term, and no vibrations were calculated. The free atom is in each method's lowest state, which needn't be the real atom's.", "search": "The learned potentials PET-MAD-S v1.6.0 and PET-OMat-S v1.0.0 (with D3) and a third one relaxed 450 random, grown and altered starts, and any that split or came within 4.3 Å of its periodic image was dropped. r²SCAN+rVV10 at 450 eV on a 1×1 k-mesh shifted off Γ began to relax 19 of their low structures, and went on with 8, of which 3 had the full settings. A potential also chose some of the relaxations' steps, but every structure here ends on DFT's own forces (at most 0.06 eV/Å, or 0.08 in the other relaxed methods).", "definitions": "A cluster is heaped if an atom sits on top of others, or stands over 1.2 Å above one and clearly further from the slab, so an upright one counts. Any other is called flat, and can be tilted, puckered or even three-dimensional. Either may be a saddle. One under which a bond of the slab has parted counts apart, as reacted. Reactions, alloying and defects weren't searched for. But for their difference, the energies are of the lower of flat and heaped, and a positive binding is a gain.", "known_errors": "This method missed our own marks against measurements. In r²SCAN+rVV10, dimers' binding on metals had a median error of 47% (0.09 eV; always guessing the measured median gives 34%), too strong in 6 of 14, with the right sign in 10 of 11 changes over 0.1 eV. Lone atoms' binding, nearly all on metals, had a median error of 26% (0.53 eV; always guessing the measured median gives 15%), too strong in 21 of 26, with the right sign in 48 of 62 changes over 0.1 eV. Whether the flat cluster of six is the lower gave the observed wetting in 50 of 59 pairs, and wrongly said 'wets' in 9 and 'does not wet' in 0, while guessing that metals alone are wetted gets 50. No nitride, silica or passivated face was among these. A search of twice the effort from another seed, on 25 random pairs of this sort, ended over 0.1 eV lower for 8 of 129 structures and as much higher for 1 (by at most 1.2 eV, or 11% of that one's binding against free atoms). It found 6 forms that the first hadn't, and missed 3. With a denser mesh (and a metal one layer thicker) or a wider sheet, the binding per atom of 12 clusters of four against free atoms moved by at most 0.09 eV (2%). Heaped less flat moved by at most 0.11 eV (10% of its mean size), but for one case whose new search missed the lowest heap, by 2.0 eV.", "doubts": ["Some of these results are doubtful; see the notes after them."], "energies_eV": {"heaped less flat, for the whole cluster (positive if flat is lower)": {"r²SCAN+rVV10": -0.54, "PBEsol": -0.43, "rev-vdW-DF2": -0.3, "HSE06+D3(BJ)": -0.07}, "binding per atom, against lone adatoms": {"r²SCAN+rVV10": 0.42, "PBEsol": 0.44, "rev-vdW-DF2": 0.24, "HSE06+D3(BJ)": 0.25}, "binding of the last atom, against a lone adatom": {"r²SCAN+rVV10": 0.96, "PBEsol": 0.92, "rev-vdW-DF2": 0.55}, "energy per atom over the bulk metal": {"r²SCAN+rVV10": 1.3, "PBEsol": 1.22, "rev-vdW-DF2": 1.01}, "binding per atom, against free atoms": {"r²SCAN+rVV10": 0.52, "PBEsol": 0.5, "rev-vdW-DF2": 0.36, "HSE06+D3(BJ)": 0.51}, "binding against two clusters, of 2 and 2 atoms": {"r²SCAN+rVV10": 1.34, "PBEsol": 1.31, "rev-vdW-DF2": 0.77, "HSE06+D3(BJ)": 0.56}}, "agreement_on_the_sign": {"heaped less flat, for the whole cluster (positive if flat is lower)": "all 4 methods agree", "binding per atom, against lone adatoms": "all 4 methods agree"}, "changes_of_form": ["Of the flat structures that r²SCAN+rVV10 followed, 4 came too near its periodic image. So the one that is given may be barely stable, or a saddle."], "structures_in_r²SCAN+rVV10": {"surface_cell_ang": [[10.65, 0.0], [-5.33, 9.22]], "flat": {"shape": "planar", "raised_atoms": 0, "distances_between_neighbours_ang": [3.03, 3.37, 3.37, 3.38, 3.38], "each_atom's_nearest_in_the_slab_ang": ["H 3.11, H 3.12, H 3.39", "H 3.26", "H 3.09, H 3.13, H 3.39", "H 3.26"], "heights_over_the_clean_slab's_highest_atom_but_H_ang": [4.14, 4.38, 4.14, 4.25], "largest_move_of_a_slab_atom_but_H_ang": 0.01, "bader_charge_e": 0.23, "atoms'_Hirshfeld_moments_muB": [0.0, -0.2, 0.0, 0.2], "moment_of_the_cell_muB": 0.0, "highest_filled_and_lowest_empty_level_on_the_mesh_from_the_vacuum_eV": [-3.57, -3.45], "binding_within_the_cluster_lifted_off_and_frozen_eV": 0.93, "binding_of_that_frozen_cluster_to_the_slab_eV": 0.62, "distance_to_its_periodic_image_ang": 4.6, "atoms_from_its_middle_ang": ["Mg 1.31 -0.76 -0.09", "Mg -1.50 -2.61 0.15", "Mg -1.32 0.75 -0.09", "Mg 1.51 2.62 0.02"], "nearest_slab_atoms_ang": ["H -0.29 -0.47 -2.73", "H 2.37 -2.01 -2.74", "H -2.96 1.06 -2.74", "H 2.37 4.13 -2.73", "H -0.29 -3.54 -2.73", "H -2.95 -2.01 -2.73", "H 2.37 1.06 -2.74", "H -0.29 2.60 -2.74"]}, "heaped": {"shape": "three-dimensional", "raised_atoms": 1, "distances_between_neighbours_ang": [3.02, 3.03, 3.03, 3.05, 3.06, 3.06], "each_atom's_nearest_in_the_slab_ang": ["H 3.38", "H 5.60", "H 3.57", "H 3.43"], "heights_over_the_clean_slab's_highest_atom_but_H_ang": [4.51, 7.08, 4.69, 4.55], "largest_move_of_a_slab_atom_but_H_ang": 0.0, "bader_charge_e": 0.11, "atoms'_Hirshfeld_moments_muB": [0.0, 0.0, 0.0, 0.0], "moment_of_the_cell_muB": 0.0, "highest_filled_and_lowest_empty_level_on_the_mesh_from_the_vacuum_eV": [-4.51, -3.38], "binding_within_the_cluster_lifted_off_and_frozen_eV": 1.77, "binding_of_that_frozen_cluster_to_the_slab_eV": 0.32, "distance_to_its_periodic_image_ang": 8.1, "atoms_from_its_middle_ang": ["Mg -0.85 1.49 -0.70", "Mg -0.11 0.02 1.88", "Mg 1.78 0.02 -0.52", "Mg -0.82 -1.53 -0.66"], "nearest_slab_atoms_ang": ["H -0.14 0.15 -3.72", "H -0.14 -2.93 -3.71", "H -0.14 3.21 -3.71", "H 2.52 -1.39 -3.71", "H -2.80 1.68 -3.71", "H -2.80 -1.39 -3.71", "H 2.52 1.68 -3.71"]}}, "states_in_HSE06+D3(BJ)": {"flat": {"moment_of_the_cell_muB": 0.0, "highest_filled_and_lowest_empty_level_on_the_mesh_from_the_vacuum_eV": [-3.62, -3.26]}, "heaped": {"moment_of_the_cell_muB": 0.0, "highest_filled_and_lowest_empty_level_on_the_mesh_from_the_vacuum_eV": [-4.67, -3.19]}, "clean slab": {"band_edges_from_the_vacuum_on_a_3x3_mesh_through_Gamma_eV": [-6.5, -3.08]}, "D3's_part_of_heaped_less_flat_which_can_jump_with_coordination_eV": 0.49}, "lone_adatom": {"binding_against_the_free_atom_eV": {"r²SCAN+rVV10": 0.1, "PBEsol": 0.06, "rev-vdW-DF2": 0.12, "HSE06+D3(BJ)": 0.26}, "in_r²SCAN+rVV10": {"each_atom's_nearest_in_the_slab_ang": ["H 3.49"], "heights_over_the_clean_slab's_highest_atom_but_H_ang": [4.51], "largest_move_of_a_slab_atom_but_H_ang": 0.0, "bader_charge_e": 0.04, "atoms'_Hirshfeld_moments_muB": [0.0], "moment_of_the_cell_muB": 0.0, "highest_filled_and_lowest_empty_level_on_the_mesh_from_the_vacuum_eV": [-4.78, -3.36]}}, "free_atom's_unpaired_electrons": {"r²SCAN+rVV10": 0.0, "PBEsol": 0.0, "rev-vdW-DF2": 0.0, "HSE06+D3(BJ)": 0.0}, "bulk_metal_cohesive_energy_eV": {"r²SCAN+rVV10": 1.82, "PBEsol": 1.72, "rev-vdW-DF2": 1.37}, "clean_slab_in_r²SCAN+rVV10": {"band_edges_from_the_vacuum_on_a_3x3_mesh_through_Gamma_eV": [-6.13, -3.29]}, "other_runs": "Those of the lone adatom, the clean slab and the other references are in this pair's record of two atoms, and each smaller cluster's in its own.", "notes_on_the_results": {"doubts": ["The lone adatom is only metastable. A separate search found one that stretches or opens a bond of the surface, and is more strongly bound by 0.17 eV in r²SCAN+rVV10 (63% of its binding) and 0.14 eV in PBEsol (71% of its binding).", "With 4 Mg a learned potential gave a lower structure that came too near its periodic image, such as an endless chain, so a larger cell may hold a lower and longer shape."]}, "run_times": ["relaxations with a learned potential, and not DFT, 5 runs (124 atoms): 1 to 19 s each on one shared H100.", "search for a cluster's structures on the learned potential PET-MAD-S v1.6.0 (124 atoms): 339 s on 8 vCPUs (Intel Xeon).", "search for a cluster's structures on the learned potential PET-OMat-S v1.0.0 (124 atoms): 695 s on 8 vCPUs (AMD EPYC).", "r²SCAN+rVV10 points of a first look at a cluster, in the DFT code, 3 runs (124 atoms): 10 to 12 s each on one H100.", "r²SCAN+rVV10 points of a first look at a cluster (first steps chosen on PET-OMat-S v1.0.0, corrected to them), in the DFT code, 10 runs (124 atoms): 17 to 23 s each on one H100.", "r²SCAN+rVV10 points of a first look at a cluster (first steps chosen on PET-MAD-S v1.6.0, corrected to them), in the DFT code, 6 runs (124 atoms): 18 to 24 s each on one H100.", "r²SCAN+rVV10 points that relax a cluster (first steps chosen on PET-MAD-S v1.6.0, corrected to them), in the DFT code, 5 runs (124 atoms): 21 to 35 s each on one H100.", "r²SCAN+rVV10 points that relax a cluster (first steps chosen on PET-OMat-S v1.0.0, corrected to them), in the DFT code, 2 runs (124 atoms): 21 to 33 s each on one H100.", "r²SCAN+rVV10 points that relax a cluster, with the search for lower states (first steps chosen on PET-OMat-S v1.0.0, corrected to them), in the DFT code (124 atoms): 39 s on one H100.", "r²SCAN+rVV10 points that relax a cluster, with the search for lower states, in the DFT code (124 atoms): 19 s on one H100.", "r²SCAN+rVV10 points that relax a cluster, with the search for lower states (first steps chosen on PET-MAD-S v1.6.0, corrected to them), in the DFT code (124 atoms): 56 s on one H100.", "PBEsol points that relax a cluster, with the search for lower states (first steps chosen on PET-OMat-S v1.0.0, corrected to them), in the DFT code (124 atoms): 51 s on one H100.", "rev-vdW-DF2 points that relax a cluster, with the search for lower states (first steps chosen on PET-OMat-S v1.0.0, corrected to them), in the DFT code (124 atoms): 25 s on one H100.", "HSE06+D3(BJ) single point of a cluster on its slab, with the search for lower states, in the DFT code, 2 runs (124 atoms): 33 to 40 s each on one H100.", "r²SCAN+rVV10 single points of a cluster lifted off its slab, with the search for lower states, in the DFT code, 2 runs (4 atoms): 10 s each on one H100.", "PBEsol points that relax a cluster, with the search for lower states (first steps chosen on PET-MAD-S v1.6.0, corrected to them), in the DFT code (124 atoms): 26 s on one H100.", "rev-vdW-DF2 points that relax a cluster, with the search for lower states (first steps chosen on PET-MAD-S v1.6.0, corrected to them), in the DFT code (124 atoms): 30 s on one H100."]}